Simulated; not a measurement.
{"material": "Cmcm TaB(010) on P6₃/mmc InGaO₃(10-10)", "family": "metals on semiconductors and insulators", "design": {"substrate": "InGaO3", "film": "TaB", "fit": 1}, "method": "One abrupt interface between two stoichiometric slabs in vacuum, at 0 K, with the film strained to the substrate. Indices are on the axes of each space group's standard setting. Each crystal was relaxed beforehand in r²SCAN+rVV10 in VASP. The learned potential PET-MAD ranked its faces and endings, and with D3 chose the arrangement, and but for magnetic metals and some other magnets set the film's thinning and inner displacements and each slab's far face, which DFT holds as they are. r²SCAN+rVV10 in our DFT code (PAW, 480 eV, dipole correction) relaxed up to 6 Å on each side of the interface, and the same atoms of each slab alone, for up to three pairs of endings. The values are those of the pair with the highest work of separation less the cost of its two cuts, which is the potential's less what the bare slabs gain in DFT. Band edges are those of the unstrained bulk crystals in HSE06, plus any spin–orbit shift from r²SCAN in VASP, lined up by the atoms' potentials in each slab's middle, and followed to the interface along any field there.", "check_against_measurements": {"summary": "The barriers were compared with published measurements on 249 pairs, whatever face was measured and with a pair's two barriers related by its measured gap, and were 0.45 eV off for electrons and 0.53 for holes (root mean square), with the largest misses on wide gaps. Their differences between two substrates under one metal beat predicting none, though for electrons only narrowly without the gaps of over 5 eV, but those between two metals on one substrate didn't: they were 0.44 eV off against 0.38, though 70% of those measured at 0.2 eV or more had the right sign. The works were compared with those of 62 pairs, mostly from liquid drops on ceramics or glass and then raised by 28% (the median by which the solid metals' calculated surface energies exceed their liquids' measured surface tensions), and were 0.76 J/m² too high on average, most of all on nitrides, SiC and diamond, and their differences were worse than predicting none (1.04 against 0.54 J/m²). The dipole is unchecked. Where two metals' barriers were calculated to differ by 0.65 eV or more, the measured difference was typically a third of that, so a ranking of metals is the calculation's, and may not hold in real contacts. The 25 electron barriers that were calculated at 0.6 eV or less, with 1.5 eV or more for holes, were 0.5 eV too low on average. About a fifth of the library was added after this comparison: most of its magnets, ordered alloys and semimetals, every crystal of over 24 atoms, and those with Pr, Nd or a noble gas. Eleven electron barriers with those metals, seven of them Cr's, were then 0.77 eV off, or 0.43 without Cr on BN, which was 2.2 eV too low. Three more were stopped unfinished.", "properties": {"electron barrier": {"bar": "missed, with an error in a change of substrate of 0.63 eV, against a bar of 0.40 and 1.31 for predicting no change", "least_change_taken_as_resolved": "0.65 eV"}, "hole barrier": {"bar": "missed, with an error in a change of substrate of 0.80 eV, against a bar of 0.40 and 1.71 for predicting no change", "least_change_taken_as_resolved": "0.8 eV"}}, "failed": {"a barrier's change between two metals on one substrate": "an error of 0.44 eV, against a bar of 0.40 and 0.38 for predicting no change", "work of separation": "an error in a change of 1.04 J/m², against a bar of 0.45 and 0.54 for predicting no change"}}, "known_limit": "Against measurements of liquid metals on crystals with a gap, this method's works of separation did worse than predicting no change. They are those of ideal, clean faces, and can be many times the measured ones, above all on diamond, SiC and nitrides.", "warnings": ["Nothing tests how far the two crystals would react in time, or whether this interface could be grown. Other faces, endings or oxygen contents can give very different values."], "caution": "Some of these results are doubtful; see the notes after them.", "substrate": {"formula": "InGaO3", "space_group": "P6_3/mmc", "lattice_lengths_A": [3.322, 3.322, 12.027], "face": "(10-10)", "cells_in_the_ending": 1, "outer_planes_before_relaxing": "GaO₂, In₂O₂ at 1.0 Å, GaO₂ at 1.9 Å, GaO₂ at 2.9 Å", "on_the_relaxed_bare_face": "each element's outermost atom lies at a depth of 0.0 Å for O, 0.3 Å for Ga and 1.0 Å for In", "hse06_gap_eV": 3.3, "r2scan_rvv10_gap_without_spin_orbit_coupling_eV": 2.19, "spin_orbit_coupling_included": true, "bare_ionisation_energy_eV": 7.45, "bare_electron_affinity_eV": 4.15}, "film": {"formula": "TaB", "space_group": "Cmcm", "lattice_lengths_A": [3.273, 8.664, 3.15], "face": "(010)", "cells_in_the_ending": 1, "outer_planes_before_relaxing": "Ta, B at 0.7 Å, B at 1.8 Å, Ta at 2.5 Å", "on_the_relaxed_bare_face": "each element's outermost atom lies at a depth of 0.0 Å for Ta and 0.8 Å for B", "note": "The lattice lengths are the unstrained crystal's, and the bare levels the strained film's.", "bare_work_function_eV": 4.58}, "fit": "4 cells of TaB(010) on 1 of InGaO₃(10-10), with [100] along [1-210], in 39.9 Å² and 118 atoms; the film is strained by +1.5% and −4.6% in the plane and +1.1% along its normal", "values": {"electron_barrier_eV": 0.15, "hole_barrier_eV": 3.15, "work_of_separation_J_per_m2": 2.93, "shortest_distance_across_A": 2.24, "interface_dipole_eV": 0.28}, "standard_errors": {"electron_barrier_eV": 0.2, "hole_barrier_eV": 0.2, "interface_dipole_eV": 0.2}, "definitions": {"electron_barrier_eV": "The substrate's conduction edge less the Fermi level.", "hole_barrier_eV": "The Fermi level less the substrate's valence edge.", "work_of_separation_J_per_m2": "The energy to part the interface into two relaxed slabs, with the film still strained.", "shortest_distance_across_A": "The shortest distance between an atom of the substrate and one of the film.", "interface_dipole_eV": "How far joining raises the film's levels against the substrate's, from where a common vacuum level puts them.", "standard_errors": "Rough allowances for tied endings, a field in a slab, charge in r²SCAN's bands or a semimetal's gap on the k-mesh. They aren't statistical, and leave out the method's own error."}, "search": ["the learned potential PET-MAD, with D3's dispersion, relaxed 32 placings of 2 pairs of endings, and has a work of separation of 2.68 J/m² for this one", "InGaO₃ ends, before relaxing and in one cell of its face, in GaO₂, In₂O₂ at 1.0 Å, GaO₂ at 1.9 Å, GaO₂ at 2.9 Å", "TaB ends, before relaxing and in one cell of its face, in Ta, B at 0.7 Å, B at 1.8 Å, Ta at 2.5 Å"], "other_endings": ["in the same DFT with TaB ending in B, Ta at 0.7 Å, Ta at 2.5 Å, which ranks 1.69 J/m² behind: electron barrier 0.23 eV, hole barrier 3.06 eV, dipole +0.46 eV and work of separation 1.41 J/m², with a bare work function of 4.85 eV for TaB and Ta–O nearest across (its joined cell's furthest atom, of O, moved 1.21 Å; less sure, for charge in r²SCAN's own bands and a rearranged joined cell)"], "bonding": "shortest distance across 2.24 Å (Ta–O, the film's atom first); contacts within 1.17 times their covalent radii and 0.7 Å of both atoms' shortest: Ta–O 15.0 per nm² at 2.24–2.38 Å, Ta–In 5.0 per nm² at 2.90 Å", "structure": {"cell_A": [[3.322, 0.0, 0.0], [0.0, 12.027, 0.0], [0.0, 0.0, 46.08]], "symbols": "Ga O O In In O O Ga O O Ga O O In In O O Ga O O Ga O O In In O O Ga O O Ga O O In In O O Ga O O Ga O O In In O O Ga O O Ga O O In In O O Ga O O Ga O O In In O O Ga O O Ta B B Ta Ta B B Ta Ta B B Ta Ta B B Ta Ta B B Ta Ta B B Ta Ta B B Ta Ta B B Ta Ta B B Ta Ta B B Ta Ta B B Ta Ta B B Ta", "substrate_atoms": 70, "positions_from_the_learned_potential_A": [[1.66, 3.0, 7.28], [1.66, 1.18, 6.94], [1.67, 4.82, 6.93], [0.0, 0.19, 7.97], [0.0, 5.81, 7.97], [3.32, 9.02, 8.07], [0.0, 3.01, 8.16], [1.66, 9.02, 8.82], [1.66, 11.14, 8.8], [1.66, 6.9, 8.8], [0.0, 3.01, 10.05], [0.0, 1.07, 9.98], [0.0, 4.95, 9.97], [1.66, 11.98, 10.85], [1.66, 6.06, 10.84], [1.66, 9.02, 10.79], [1.66, 3.01, 10.91], [3.32, 9.02, 11.77], [0.0, 10.97, 11.81], [0.0, 7.07, 11.81], [1.66, 3.01, 12.77], [1.66, 1.05, 12.77], [1.66, 4.96, 12.77], [0.0, 0.0, 13.73], [0.0, 6.01, 13.73], [0.0, 9.02, 13.73], [0.0, 3.01, 13.73], [1.66, 9.02, 14.69], [1.66, 10.98, 14.69], [1.66, 7.07, 14.69], [0.0, 3.01, 15.65], [0.0, 1.05, 15.65], [0.0, 4.96, 15.65], [1.66, 0.0, 16.61], [1.66, 6.01, 16.61], [1.66, 9.02, 16.61], [1.66, 3.01, 16.61], [3.32, 9.02, 17.57], [3.32, 10.98, 17.57], [3.32, 7.07, 17.57], [1.66, 3.01, 18.53], [1.66, 1.05, 18.53], [1.66, 4.96, 18.53], [0.0, 0.0, 19.48], [0.0, 6.01, 19.48], [0.0, 9.02, 19.48], [0.0, 3.01, 19.48], [1.66, 9.02, 20.44], [1.66, 10.98, 20.44], [1.66, 7.07, 20.44], [3.32, 3.01, 21.45], [0.0, 1.06, 21.41], [0.0, 4.96, 21.41], [1.66, 0.07, 22.35], [1.66, 5.95, 22.35], [1.66, 9.02, 22.33], [1.66, 3.01, 22.48], [0.0, 9.02, 23.13], [0.0, 11.07, 23.38], [0.0, 6.98, 23.38], [1.66, 3.01, 24.57], [1.66, 1.14, 24.32], [1.66, 4.87, 24.32], [0.0, 0.17, 25.31], [0.0, 5.84, 25.31], [0.0, 9.02, 24.95], [0.0, 3.01, 25.86], [1.66, 9.02, 25.73], [1.66, 10.66, 26.4], [1.66, 7.38, 26.4], [3.32, 6.01, 39.15], [1.66, 7.51, 38.36], [1.66, 6.01, 37.4], [3.32, 7.51, 36.62], [1.66, 6.01, 34.79], [3.32, 7.52, 34.05], [3.32, 6.01, 33.03], [1.66, 7.51, 32.27], [3.32, 6.0, 30.44], [1.66, 7.5, 29.68], [1.66, 5.97, 28.74], [3.32, 7.41, 27.87], [3.32, 9.02, 39.15], [1.66, 10.52, 38.36], [1.66, 9.02, 37.4], [3.32, 10.52, 36.62], [1.66, 9.02, 34.79], [3.32, 10.52, 34.05], [3.32, 9.02, 33.03], [1.66, 10.52, 32.27], [3.32, 9.02, 30.44], [1.66, 10.53, 29.68], [1.66, 9.02, 28.75], [3.32, 10.63, 27.87], [3.32, 12.02, 39.15], [1.66, 1.5, 38.36], [1.66, 12.03, 37.4], [3.32, 1.5, 36.62], [1.66, 12.03, 34.79], [3.32, 1.5, 34.05], [3.32, 12.03, 33.03], [1.66, 1.5, 32.28], [3.32, 0.01, 30.44], [1.66, 1.52, 29.65], [1.66, 0.04, 28.74], [3.32, 1.58, 27.83], [3.32, 3.0, 39.15], [1.66, 4.51, 38.36], [1.66, 3.01, 37.4], [3.32, 4.51, 36.62], [1.66, 3.01, 34.79], [3.32, 4.51, 34.05], [3.32, 3.0, 33.03], [1.66, 4.51, 32.28], [3.32, 3.0, 30.44], [1.66, 4.49, 29.65], [1.66, 3.01, 28.7], [0.0, 4.44, 27.83]], "relaxed_positions_A": [[1.66, 3.0, 7.28], [1.66, 1.18, 6.94], [1.67, 4.82, 6.93], [0.0, 0.19, 7.97], [0.0, 5.81, 7.97], [3.32, 9.02, 8.07], [0.0, 3.01, 8.16], [1.66, 9.02, 8.82], [1.66, 11.14, 8.8], [1.66, 6.9, 8.8], [0.0, 3.01, 10.05], [0.0, 1.07, 9.98], [0.0, 4.95, 9.97], [1.66, 11.98, 10.85], [1.66, 6.06, 10.84], [1.66, 9.02, 10.79], [1.66, 3.01, 10.91], [3.32, 9.02, 11.77], [0.0, 10.97, 11.81], [0.0, 7.07, 11.81], [1.66, 3.01, 12.77], [1.66, 1.05, 12.77], [1.66, 4.96, 12.77], [0.0, 0.0, 13.73], [0.0, 6.01, 13.73], [0.0, 9.02, 13.73], [0.0, 3.01, 13.73], [1.66, 9.02, 14.69], [1.66, 10.98, 14.69], [1.66, 7.07, 14.69], [0.0, 3.01, 15.65], [0.0, 1.05, 15.65], [0.0, 4.96, 15.65], [1.66, 0.0, 16.61], [1.66, 6.01, 16.61], [1.66, 9.02, 16.61], [1.66, 3.01, 16.61], [3.32, 9.02, 17.57], [3.32, 10.98, 17.57], [3.32, 7.07, 17.57], [1.66, 3.01, 18.53], [1.66, 1.05, 18.53], [1.66, 4.96, 18.53], [0.0, 0.0, 19.48], [0.0, 6.01, 19.48], [0.0, 9.02, 19.48], [0.0, 3.01, 19.48], [1.66, 9.02, 20.44], [1.66, 10.98, 20.44], [1.66, 7.07, 20.44], [3.32, 3.01, 21.45], [0.0, 1.06, 21.39], [-0.0, 4.96, 21.39], [1.66, 0.09, 22.37], [1.66, 5.92, 22.37], [1.66, 9.02, 22.32], [1.66, 3.01, 22.42], [-0.0, 9.02, 23.16], [0.0, 11.08, 23.38], [-0.0, 6.96, 23.38], [1.66, 3.01, 24.63], [1.66, 1.18, 24.32], [1.66, 4.83, 24.32], [0.0, 0.16, 25.35], [-0.0, 5.85, 25.35], [-0.0, 9.02, 24.96], [-0.0, 3.01, 25.95], [1.66, 9.02, 25.8], [1.66, 10.69, 26.41], [1.66, 7.35, 26.41], [3.32, 6.01, 39.21], [1.66, 7.51, 38.41], [1.66, 6.01, 37.46], [3.32, 7.52, 36.68], [1.66, 6.01, 34.85], [3.32, 7.52, 34.1], [3.32, 6.01, 33.09], [1.66, 7.52, 32.33], [3.32, 6.0, 30.48], [1.66, 7.51, 29.7], [1.66, 5.96, 28.77], [3.32, 7.46, 27.9], [3.32, 9.02, 39.21], [1.66, 10.52, 38.41], [1.66, 9.02, 37.46], [3.32, 10.52, 36.68], [1.66, 9.02, 34.85], [3.32, 10.52, 34.1], [3.32, 9.02, 33.09], [1.66, 10.52, 32.33], [3.32, 9.02, 30.48], [1.66, 10.53, 29.7], [1.66, 9.02, 28.75], [3.32, 10.58, 27.9], [3.32, 12.02, 39.21], [1.66, 1.5, 38.41], [1.66, 12.03, 37.46], [3.32, 1.5, 36.68], [1.66, 12.03, 34.85], [3.32, 1.5, 34.1], [3.32, 12.03, 33.09], [1.66, 1.5, 32.33], [3.32, 0.01, 30.48], [1.66, 1.51, 29.71], [1.66, 0.05, 28.77], [3.32, 1.6, 27.87], [3.32, 3.0, 39.21], [1.66, 4.51, 38.41], [1.66, 3.01, 37.46], [3.32, 4.51, 36.68], [1.66, 3.01, 34.85], [3.32, 4.51, 34.1], [3.32, 3.01, 33.09], [1.66, 4.51, 32.33], [3.32, 3.01, 30.48], [1.66, 4.5, 29.7], [1.66, 3.01, 28.75], [-0.0, 4.41, 27.87]], "largest_force_eV_per_A": 0.043}, "notes_on_the_results": {"warnings": ["The Fermi level has reached r²SCAN's own conduction band, whose carriers hold it back, so the barriers are less sure. The edges are read just behind the relaxed atoms."]}, "run_times": ["structure search with the learned potential PET-MAD and D3 (118 atoms): 276 s on 16 vCPUs (AMD EPYC).", "r²SCAN+rVV10 potentials and edges of a bulk crystal in our DFT code (10 atoms): 6 s on 16 vCPUs (AMD EPYC).", "HSE06 band edges of a bulk crystal in our DFT code (10 atoms): 8 s on 16 vCPUs (AMD EPYC).", "r²SCAN+rVV10 relaxation of a slab in our DFT code, 5 runs (48 to 118 atoms): 46 to 320 s each on 16 vCPUs (AMD EPYC, Intel Xeon).", "r²SCAN+rVV10 single point of a slab in our DFT code, 5 runs (48 to 118 atoms): 25 to 428 s each on 16 vCPUs (AMD EPYC, Intel Xeon)."]}